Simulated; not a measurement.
{"formula": "ZrPtCuSi2", "space_group": "I-4m2", "property": "Bader charges", "method": {"name": "r²SCAN, with Bader's analysis of the density", "program": "our DFT code", "known_error": "In our tests on over 100 crystals, our DFT code's and VASP's mean charges of an element differed by 0.01 e in the median, and by about 0.3 e at most, in perchlorates, where our DFT code's match a calculation with all the electrons."}, "notes": ["A Bader charge is not an oxidation state: in a salt it's usually smaller, and in an alloy it also counts how the atoms share the space.", "Our own script averages the atoms' charges, and gives any maximum of the density on a bond between two like atoms of a non-metal or metalloid to those atoms.", "Electrons between the atoms, as in an electride, count as an atom's unless the density has a maximum there.", "The values leave out spin–orbit coupling."], "values": {"mean_charges_e": {"Zr": 1.64, "Pt": -1.79, "Cu": -0.02, "Si": 0.09}, "mean_basin_volumes_Å3": {"Zr": 14.5, "Pt": 21.6, "Cu": 11.7, "Si": 13.9}}, "structure": {"cell": {"a": 3.846, "c": 10.23}, "sites": [["Zr", "2a", 0, 0, 0], ["Pt", "2c", 0, 0.5, 0.25], ["Cu", "2d", 0, 0.5, 0.75], ["Si", "4e", 0, 0, 0.3885]], "relaxed_in": "r²SCAN", "starting_structure": "a guess, made by putting other elements into another crystal's structure, and relaxing or resizing it with learned potentials"}, "ground_state": {"method": "r²SCAN", "program": "our DFT code", "energy_above_hull_meV_per_atom": 0, "magnetic_order": "none"}, "run_times": {"this_property": ["Our DFT code, r²SCAN single point with Bader charges (5 atoms, 1,125 k-points): 18 s on 4 vCPUs (AMD EPYC)."]}}